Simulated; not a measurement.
{"property": "how strain changes a point defect's energies", "host": "wurtzite ZnO", "formula": "ZnO", "defect": "F on a site of O paired with N on a site of O", "symbol": "F_O–N_O", "method": "Plane-wave PAW DFT, in a supercell of 300 sites with one k-point at Γ, Gaussian smearing of 0.01 eV and no symmetry, at 0 K and without vibrations, dispersion or spin–orbit coupling. Each charge starts from its own lowest site, structure and spin, which a search of many sites, rebonded shapes and random moves had found in r²SCAN and HSE06, without strain and with an older build. HSE06 relaxed the atoms to 0.005 eV/Å without strain, and to 0.01 at each strain of the series. DD-r²SCAN and r²SCAN each moved the atoms again, without strain. Each method has its own lattice and elastic constants, and its cutoff's middle is 510 eV in HSE06, 570 eV in DD-r²SCAN and 570 eV in r²SCAN. DD-r²SCAN is a dielectric-dependent global hybrid on r²SCAN, whose 23.1% of exact exchange is the inverse of r²SCAN's optical permittivity. Each relaxed cell was searched for lower electronic states, with an open shell's net spin held. A strained one starts from the unstrained structure and magnetic order, so another form may come lower under strain. Dipoles come from the stress less the perfect supercell's, averaged over the defect's own symmetry. Charged formation energies have Kumagai and Oba's correction, with r²SCAN's static permittivity and its slope in the strain. Their dipoles take the band edge's own slope, in place of the program's estimated offset.", "known_error": "Against measurements, and as a share of their mean size, HSE06 missed the volumes of 12 dopants in Si, Ge, GaAs and diamond by 20% on average, the pressure shifts of 16 levels in Si, Ge, GaAs and InP by 19%, and the traceless dipoles of 6 defects in Si and diamond by 26%, with every clear sign right. Most of those levels' shifts are largely the band's own. No other host was checked, and so no oxide or nitride.", "definitions": "Strain and stress are positive in tension. The conventional cell's a lies along x and its b in the plane of x and y, and tensors are listed as xx, yy, zz, yz, xz and xy. The elastic dipole is minus the formation energy's slope in the strain, with the atoms' chemical potentials fixed. The relaxation volume is that energy's slope in the pressure, where 1 Å³ is 6.24 meV/GPa. It's the crystal's change of volume at a fixed number of sites. An atom's listed neighbours are only its nearest, and may leave out bonds that are over about a tenth longer. A charged defect's values depend on where its electrons go, and have the Fermi level tied to the valence band's top unless they name the conduction band. Where a strain splits either edge, dipoles and slopes take its mean, while the series takes the highest valence state and the lowest conduction one. Under biaxial strain the crystal is a film on the named plane with a free face, and under uniaxial stress a bar along the named direction with free sides, both by linear elasticity. Slopes are for the printed orientation under each equivalent plane or direction. The series takes at each sign the one that lowers the energy most, as if the defect could turn. Each charge is oriented and turned by itself, so the difference of two charges' printed slopes needn't be a level's. The values hold only for the printed form and its copies under the host's symmetry. Any form on an unlike site or along an unlike bond (basal instead of along c, or the reverse) wasn't strained, though it can lie close in energy and have slopes of the other sign.", "notes": ["By the search it can also take the charge +5, at which it wasn't strained."], "host_crystal": {"space_group": "P6_3mc", "a_b_c_Å": {"HSE06": [3.249, 3.249, 5.221], "DD-r²SCAN": [3.226, 3.226, 5.176], "r²SCAN": [3.236, 3.236, 5.211]}, "volume_per_atom_Å3": {"HSE06": 11.94, "DD-r²SCAN": 11.66, "r²SCAN": 11.81}, "bulk_modulus_GPa": {"HSE06": 145, "DD-r²SCAN": 158, "r²SCAN": 150}, "elastic_constants_in_HSE06_GPa": {"C11": 213, "C12": 121, "C13": 105, "C33": 219, "C44": 43, "C66": 46}, "band_gap_eV": {"HSE06": 2.52, "DD-r²SCAN": 3.41, "r²SCAN": 1.26}, "gap_under_pressure_meV_per_GPa": {"HSE06": 16.1, "DD-r²SCAN": 15.4, "r²SCAN": 10.3}, "dipole_to_add_per_unit_charge_for_the_conduction_band_in_HSE06_eV": [1.6, 1.6, 3.6, 0.0, 0.0, 0.0]}, "states": [{"charge": 1, "net_spin_μB": 1, "structure_in_HSE06": {"point_group_within_0.04_Å": "m", "in_words": "One N has 4 Zn at 1.91 to 2.06 Å, and lies on a site of O, which in the perfect crystal has 4 neighbours at a mean 1.98 Å. One F has 4 Zn at 2.16 to 2.26 Å, and lies on a site of O, which in the perfect crystal has 4 neighbours at a mean 1.98 Å. The largest moments, in μB, are 0.61 on N.", "nearest_atoms_Å": ["N -0.81 0.47 1.31", "F 0.81 -0.47 -1.31", "Zn -1.05 0.60 -0.58", "Zn 0.78 -0.45 1.98", "Zn -0.92 2.38 2.03", "Zn -2.53 -0.40 2.03", "Zn 2.55 0.58 -0.58", "Zn 0.77 -2.50 -0.58", "Zn 0.77 -0.45 -3.48"]}, "Bader_charges_and_volumes_in_HSE06": "N -1.22 e and 14.4 Å³; F -0.82 e and 13.5 Å³; the perfect host's O -1.31 e and 13.4 Å³; the perfect host's Zn +1.31 e and 10.4 Å³", "elastic_dipole_eV": {"HSE06": [7.2, 5.1, 6.6, -0.2, 0.3, -1.8], "DD-r²SCAN": [7.4, 5.3, 6.9, -0.2, 0.4, -1.8], "r²SCAN": [6.4, 4.6, 6.0, -0.2, 0.3, -1.6]}, "relaxation_volume_Å3": {"HSE06": 7.0, "DD-r²SCAN": 6.7, "r²SCAN": 6.1}, "relaxation_volume_with_the_Fermi_level_at_the_conduction_band_Å3": {"HSE06": 9.6, "DD-r²SCAN": 9.1, "r²SCAN": 7.7}, "slopes_of_the_formation_energy": {"meV_per_%_of_biaxial_strain": {"(0 0 1)": {"HSE06": -60, "DD-r²SCAN": -57, "r²SCAN": -49}}, "meV_per_%_of_strain_under_uniaxial_stress": {"[1 0 0], [0 1 0]": {"HSE06": -32, "DD-r²SCAN": -31, "r²SCAN": -26}, "[1 1 0]": {"HSE06": 12, "DD-r²SCAN": 15, "r²SCAN": 14}}}}, {"charge": 0, "net_spin_μB": 0, "structure_in_HSE06": {"point_group_within_0.1_Å": "m", "in_words": "One N has 4 Zn at 1.88 to 1.95 Å, and lies on a site of O, which in the perfect crystal has 4 neighbours at a mean 1.98 Å. One F has 3 Zn at 2.12 to 2.16 Å and 1 Zn at 2.38 Å, and lies on a site of O, which in the perfect crystal has 4 neighbours at a mean 1.98 Å.", "nearest_atoms_Å": ["N 0.84 -0.48 -1.34", "F -0.84 0.48 1.34", "Zn -0.76 0.44 -1.03", "Zn 0.82 -2.31 -0.79", "Zn 2.42 0.45 -0.79", "Zn 0.85 -0.49 -3.29", "Zn -2.59 -0.57 1.91", "Zn -0.80 2.52 1.91", "Zn 0.99 -0.57 1.83"]}, "Bader_charges_and_volumes_in_HSE06": "N -1.55 e and 14.4 Å³; F -0.82 e and 13.4 Å³", "elastic_dipole_eV": {"HSE06": [5.3, 5.1, 4.9, -0.2, 0.3, -0.2], "DD-r²SCAN": [5.3, 5.1, 4.6, -0.2, 0.3, -0.2], "r²SCAN": [4.9, 4.7, 4.5, -0.2, 0.3, -0.2]}, "relaxation_volume_Å3": {"HSE06": 5.6, "DD-r²SCAN": 5.0, "r²SCAN": 5.0}, "slopes_of_the_formation_energy": {"meV_per_%_of_biaxial_strain": {"(0 0 1)": {"HSE06": -57, "DD-r²SCAN": -57, "r²SCAN": -51}}, "meV_per_%_of_strain_under_uniaxial_stress": {"[1 0 0], [0 1 0]": {"HSE06": -17, "DD-r²SCAN": -17, "r²SCAN": -15}, "[1 1 0]": {"HSE06": -13, "DD-r²SCAN": -13, "r²SCAN": -11}}}}], "levels": [{"transition": "(+1/0)", "notes": ["These charges' lowest forms are different centres, on unlike sites, along unlike axes or with their parts exchanged. So this level and its shifts hold only if the defect can move from one to the other."], "above_the_valence_band_eV": {"HSE06": 0.99, "DD-r²SCAN": 1.49, "r²SCAN": 0.29}, "growth_of_its_distance_from_the_valence_band_meV_per_GPa": {"HSE06": -8, "DD-r²SCAN": -10, "r²SCAN": -6}, "growth_of_its_distance_from_the_conduction_band_meV_per_GPa": {"HSE06": 25, "DD-r²SCAN": 26, "r²SCAN": 17}}], "agreement_of_the_methods": "Each of the defect's volumes and slopes has 3 methods. Of the 11 that aren't close to zero, they agree on every sign, and their range is a median 19% of the largest size. They agree on the order of the charges' volumes.", "series_in_HSE06": {"hydrostatic_pressure": {"volume_change_%": [-1.5, 0.0, 1.5], "pressure_GPa": [2.25, 0.0, -2.1], "band_gap_eV": [2.559, 2.524, 2.489], "charge_+1": {"change_in_formation_energy_meV": [94, 0, -94], "the_same_at_the_conduction_band_meV": [129, 0, -130], "mean_distance_from_N_to_its_4_nearest_Zn_Å": [1.979, 1.991, 2.004], "mean_distance_from_F_to_its_4_nearest_Zn_Å": [2.172, 2.189, 2.206]}, "charge_0": {"change_in_formation_energy_meV": [75, 0, -78], "mean_distance_from_N_to_its_4_nearest_Zn_Å": [1.905, 1.912, 1.919], "mean_distance_from_F_to_its_3_nearest_Zn_Å": [2.119, 2.131, 2.144]}, "(+1/0)_between_different_centres_above_the_valence_band_eV": [0.971, 0.99, 1.007]}, "biaxial_strain_on_(0 0 1)": {"strain_%": [-2.0, -1.0, 0.0, 1.0, 2.0], "stress_GPa": [-4.88, -2.39, 0.0, 2.27, 4.43], "volume_change_per_unit_strain": 1.04, "band_gap_eV": [2.508, 2.519, 2.524, 2.523, 2.516], "rise_of_the_valence_top_beyond_its_mean_slope_meV": [2, 1, 0, 1, 3], "charge_+1": {"change_in_formation_energy_meV": [103, 56, 0, -65, -138], "the_same_at_the_conduction_band_meV": [87, 51, 0, -66, -146], "mean_distance_from_N_to_its_4_nearest_Zn_Å": [1.973, 1.982, 1.991, 2.002, 2.014], "mean_distance_from_F_to_its_4_nearest_Zn_Å": [2.165, 2.177, 2.189, 2.202, 2.216]}, "charge_0": {"change_in_formation_energy_meV": [103, 54, 0, -60, -125], "mean_distance_from_N_to_its_4_nearest_Zn_Å": [1.899, 1.905, 1.912, 1.92, 1.928], "mean_distance_from_F_to_its_3_nearest_Zn_Å": [2.101, 2.116, 2.131, 2.149, 2.169]}, "(+1/0)_between_different_centres_above_the_valence_band_eV": [0.989, 0.988, 0.99, 0.995, 1.003]}, "uniaxial_stress_along_[1 0 0]_unless_another_is_named": {"strain_%": [-1.0, 0.0, 1.0], "stress_GPa": [-1.33, 0.0, 1.3], "volume_change_per_unit_strain": 0.29, "band_gap_eV": [2.506, 2.524, 2.507], "rise_of_the_valence_top_beyond_its_mean_slope_meV": [17, 0, 16], "charge_+1": {"direction": ["[1 1 0]", null, "[1 0 0]"], "change_in_formation_energy_meV": [3, 0, -19], "the_same_at_the_conduction_band_meV": [-15, 0, -36], "mean_distance_from_N_to_its_4_nearest_Zn_Å": [1.989, 1.991, 1.996], "mean_distance_from_F_to_its_4_nearest_Zn_Å": [2.186, 2.189, 2.193]}, "charge_0": {"direction": ["[1 1 0]", null, "[1 0 0]"], "change_in_formation_energy_meV": [12, 0, -18], "mean_distance_from_N_to_its_4_nearest_Zn_Å": [1.91, 1.912, 1.914], "mean_distance_from_F_to_its_3_nearest_Zn_Å": [2.127, 2.131, 2.136]}, "(+1/0)_between_different_centres_above_the_valence_band_eV": [0.999, 0.99, 0.991]}}, "run_times": ["HSE06 relaxation and search for lower states of the perfect supercell, in the DFT code (300 atoms): 42 s on one H200.", "HSE06 relaxation and search for lower states, in the DFT code, 2 runs (300 atoms): 765 to 1,215 s each on 32 vCPUs (AMD EPYC).", "HSE06 relaxations and searches for lower states under strain of the perfect supercell, in the DFT code, 4 runs (300 atoms): 83 to 149 s each on one H200.", "HSE06 relaxations and searches for lower states under strain, in the DFT code, 2 runs (300 atoms): 7,365 to 13,285 s each on 32 vCPUs (AMD EPYC, Intel Xeon).", "DD-r²SCAN relaxation and search for lower states of the perfect supercell, in the DFT code (300 atoms): 66 s on one H200.", "DD-r²SCAN relaxation and search for lower states, in the DFT code, 2 runs (300 atoms): 1,461 to 2,065 s each on 32 vCPUs (AMD EPYC).", "r²SCAN relaxation and search for lower states of the perfect supercell, in the DFT code (300 atoms): 86 s on 32 vCPUs (AMD EPYC).", "r²SCAN relaxation and search for lower states, in the DFT code, 2 runs (300 atoms): 179 to 273 s each on 32 vCPUs (Intel Xeon)."]}